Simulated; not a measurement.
{"formula": "FrReBr6", "space_group": "C2/c", "property": "magnetic ground state among collinear orders", "method": {"name": "r²SCAN+rVV10", "program": "dft", "known_error": "On oxides and halides that come out as metals without a U in our tests, it told rightly whether a magnet has a net moment or is an antiferromagnet in 25 of 44, and gave moments to 32 of 38 that have no magnetic order."}, "notes": ["The moments are spins alone, and a site's is that within a sphere whose radius is about 0.4 of its atom's shortest bond. That holds only a third to three quarters of a 4d or 5d ion's spin.", "The values with spin–orbit coupling rest on a further run, with no atom moved and the spins started along c. All the others leave it out.", "The polarisation is averaged over about 0.1 eV.", "Nearly all the compounds of Fr from which the hull is built are copies of like elements' compounds, so a missing competing phase is likelier than usual.", "Without a U, r²SCAN+rVV10 can turn an insulating oxide or halide with moments into a metal.", "The magnetic orders were compared without spin–orbit coupling, which is strong on Re, and can change which is lowest.", "r²SCAN+rVV10 can give a metal moments that are too large, or that the real one lacks, and can choose the wrong order."], "caution": "Some of these results are doubtful; see the notes after them.", "values": {"magnetic_order": "ferromagnetic", "kind_of_order_is_decided_in_this_method": true, "net_moment_μB_per_formula_unit": 2.0, "magnetisation_T": 0.092, "site_moments_μB": {"Re": 1.42}, "spin_polarisation_at_fermi_level_percent": 100, "whole_band_gap_of_the_insulating_spin_eV": 1.62, "with_spin_orbit": {"sizes_of_spin_moments_μB": {"Re": 1.36}, "net_spin_moment_μB_per_formula_unit": 1.95}, "without_it_on_the_same_k_points": {"sizes_of_spin_moments_μB": {"Re": 1.42}, "net_spin_moment_μB_per_formula_unit": 2.0}, "list_of_orders": [{"order": "parallel spins", "energy_meV_per_magnetic_atom": 0}, {"order": "spins opposed in none of the Re–Re pairs at 6.49 Å, none at 7.01 Å and half at 7.21 Å", "energy_meV_per_magnetic_atom": 5.3}, {"order": "spins opposed in none of the Re–Re pairs at 6.49 Å, none at 7.01 Å and all at 7.21 Å", "energy_meV_per_magnetic_atom": 9.8}, {"order": "spins opposed in none of the Re–Re pairs at 6.49 Å, half at 7.01 Å and none at 7.21 Å", "energy_meV_per_magnetic_atom": 20}, {"order": "spins opposed in all of the Re–Re pairs at 6.49 Å, half at 7.01 Å and half at 7.21 Å", "energy_meV_per_magnetic_atom": 46}]}, "structure": {"cell": {"a": 12.437, "b": 6.487, "c": 12.871, "beta": 101.55}, "sites": [["Fr", "4e", 0, 0.1013, 0.25], ["Re", "4c", 0.25, 0.25, 0], ["Br", "8f", 0.0755, 0.3939, 0.898], ["Br", "8f", 0.1518, 0.0648, 0.5379], ["Br", "8f", 0.2127, 0.4186, 0.1629]], "relaxed_in": "r²SCAN+rVV10", "starting_structure": "a guess, made by putting other elements into another crystal's structure, with its cell estimated from like compounds, by learned potentials and a fit to DFT's volumes"}, "ground_state": {"method": "r²SCAN+rVV10", "program": "dft", "energy_above_hull_meV_per_atom": 13}, "notes_on_the_results": {"notes": ["By their coarse meshes of k-points, the list's energies can be several meV off.", "This is the lowest state found from ten collinear starts. The list's distances and energies, per Re, are from rougher runs with fewer k-points, on the structure relaxed from parallel spins. With the full k-points, and relaxed only where that promised a gain, the best other state of short period (spins opposed in none of the pairs at 6.49 Å, none at 7.01 Å and all at 7.21 Å) lies 9.4 meV per Re higher. An order that turns over less often, as with two layers up and two down, or unevenly, as with one spin in four, lies closer to parallel spins, at +4.6 meV per Re with the full k-points, but isn't counted as the best other state. The list leaves out further states, from +43 up.", "It is a half-metal, with its gap in the minority spin."]}}